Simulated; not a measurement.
{"reaction": "Si(CH3)3(OCH3) + Al(CH3)3 → Si(CH3)4 + Al(CH3O)(CH3)2", "what": "Exchange of ligands in the gas: CH3O on Si changes places with CH3 on the Al of Al(CH3)3.", "about": "One reaction of two uncharged molecules in the gas. The first is a precursor for atomic layer or chemical vapour deposition, a fragment of one or the product of its earlier exchanges, and the other a co-reactant, etchant, by-product or radical that it may meet. Such reactions run where doses overlap, and are only analogues of those on a surface. The reaction was listed by rule, so the same pair may react faster in another way, and its molecules may never have been made. Each is taken as a monomer, though some, such as BH3 and many of Al's, dimerise. Formulas show which atoms are joined, and no multiple bonds.", "method": {"program": "PySCF 2.15.1, in Gaussian basis sets with density fitting. Elements beyond Kr have scalar-relativistic core potentials, and lighter ones no relativity.", "search": "The learned potential OrbMol-v2 searched each molecule's shapes, conformers and spins. It sought the path from random guesses with the bonds half made, and by drawing the free molecules together, and followed each saddle down on both sides. Isomers of one complex are taken to interconvert freely.", "structures": "The lowest few forms of each molecule and the lowest path's saddles were relaxed in ωB97X-D3(BJ), in def2-TZVP with def2-SVP on C and H. So were that path's intermediates, and the reactants' complex and the deepest one where the potential binds them by over 34 kJ/mol, in one whole spin. That functional also gave the harmonic vibrations (by finite differences), the dipoles, the Mayer bond orders and the Hirshfeld charges, whose free atoms are spherical, spin-restricted Hartree–Fock ones.", "energies": "Single points on those structures in def2-TZVPD, with no counterpoise correction. ωB97M-V is the main method, and each molecule has the spin that is lowest in it. Open shells are unrestricted, and so is a singlet saddle, pair's complex or molecule with a partly filled d shell, where ωB97X-D3(BJ) finds that lower. Those states were tested for stability only in that functional, from which the others start. The d⁰ molecules of Cr, Ru and Os were tested too, unless a doubt says otherwise, but are taken as open shells only where all four functionals prefer that by 8 kJ/mol or more, since exact exchange favours it. Other singlet molecules are restricted and untested. r²SCAN has no exact exchange, and usually puts barriers too low. Spin–orbit coupling is left out, but for the levels of free O, OH and halogen atoms, which are from separate first-order PBE0 runs in our DFT code.", "CCSD(T)": "On restricted Hartree–Fock orbitals with a frozen core, in def2-TZVPP, plus MP2's change on going to def2-QZVPP. It isn't extrapolated to a complete basis. Transition metals' outer s and p shells, and the d shells of Ga to Br and In to I, are correlated in these valence bases with no counterpoise correction, which overbinds their saddles and complexes (by up to 26 kJ/mol, or 39%, in a few tests in MP2).", "thermal_terms": "Ideal gases at 1 bar, of rigid rotors with unscaled harmonic vibrations, each in one conformer. The entropy of modes under about 100 cm⁻¹ is damped by Grimme's formula. All the methods share these terms.", "rates": "Transition-state theory from the free reactants over each saddle, with Eckart's tunnelling. That is in series with their meeting, as hard spheres 5 Å across, and with the products' parting, by detailed balance with such a meeting (or for a single product, with its falling apart at kT/h). They're forward rates, in the limit of high pressure, with any complex in a steady state. An error of 10 kJ/mol changes one eightfold at 300 °C. The shared entropies' error can be tenfold too, and isn't in the spread."}, "known_errors": ["Against measurements on small molecules, ωB97M-V missed three of our five marks. Its reaction enthalpies are off by 7 kJ/mol on average (8%) in 27 cases with no transition metal, which passed, and by 20 (24%) in 14 with one, which missed. Its 16 rates of abstraction are off threefold on average, which passed. Its 12 other rates are off twentyfold, and their changes between like cases by 106%, which missed. The worst are its only two of transition metals: Ti(NMe2)4 with NH3 is ten million times too slow, for no known reason, and Fe(CO)4 with H2, which changes spin, 20,000 times too fast. Its 20 activation energies are off by 7 kJ/mol (42%), which missed. In that order CCSD(T), which lacks that Ti case, is off by 6%, 16%, elevenfold, eightfold and 21%. Four more cases have no calculated rate. Nearly all the rates are of silanes and germanes, and none is of Mo, W, Ru, Rh or Ir, nor of an exchange between centres, a silylation, an addition to an oxo or a transfer of O.", "In 47 random cases with a rate, most of them small, a separate search from other random starts gave one over ten times higher in 1 (2%), by 300,000 times, and over ten times lower in 2.", "DFT refines only the potential's lowest saddle for a stage, unless that fails. "], "molecules": {"Si(CH3)3(OCH3)": {"spin": "singlet", "reacting_bonds": ["Si–O 1.66 Å, order 1.12"], "charges_e": ["Si +0.43"], "dipole_D": 1.14, "symmetry_number": 1}, "Al(CH3)3": {"spin": "singlet", "reacting_bonds": ["Al–C 1.96 Å, order 1.05"], "dipole_D": 0.01, "symmetry_number": 6}, "Si(CH3)4": {"spin": "singlet", "reacting_bonds": ["Si–C 1.88 Å, order 1.12"], "charges_e": ["Si +0.39"], "dipole_D": 0.0, "symmetry_number": 12}, "Al(CH3O)(CH3)2": {"spin": "singlet", "reacting_bonds": ["Al–O 1.70 Å, order 1.14"], "charges_e": ["Al +0.62"], "dipole_D": 1.07, "symmetry_number": 1}}, "reaction_enthalpy_at_298_K_kJ_mol": {"ωB97M-V": -36.6, "PW6B95-D3(BJ)": -37.8, "PBE0-D3(BJ)": -38.3, "r²SCAN-D4": -38.6, "CCSD(T)": -38.1, "range": "2.0 kJ/mol, 5% of their mean size", "signs": "agree"}, "of_which_zero_point_kJ_mol": 4.1, "reaction_entropy_at_298_K_J_mol_K": -17.9, "ωB97M-V_reaction_free_energy_at_1_bar_kJ_mol": {"100 °C": -30.3, "200 °C": -29.2, "300 °C": -28.1, "400 °C": -27.0}, "paths": [{"whole_spin": "singlet", "tries": 128, "path": "The lowest found. A lower one may exist.", "stages": [{"saddle_between": "the reactants' complex and the products' complex, by descents on the potential, whose saddle is like this one", "imaginary_mode_cm-1": "225i", "enthalpy_over_the_free_reactants_at_298_K_kJ_mol": {"ωB97M-V": 44.7, "PW6B95-D3(BJ)": 41.1, "PBE0-D3(BJ)": 42.7, "r²SCAN-D4": 41.6, "range": "3.6 kJ/mol, 8% of their mean size", "signs": "agree"}, "of_which_zero_point_kJ_mol": 12.0, "entropy_at_298_K_J_mol_K": -211.7, "parting": ["Si–O 1.89 Å, order 0.57", "Al–C 2.08 Å, order 0.62"], "forming": ["Si–C 2.31 Å, order 0.52", "Al–O 1.81 Å, order 0.64"], "charge_on_the_first_reactants_atoms_e": 0.04, "structure_Å": "C 0.00 0.00 0.00; H 0.31 0.25 1.02; H 0.86 0.09 -0.68; H -0.35 -1.04 -0.02; O -1.03 0.87 -0.45; Si -2.87 0.72 -0.06; C -2.46 0.33 1.75; H -3.38 0.12 2.32; H -1.96 1.19 2.22; H -1.79 -0.53 1.86; C -3.15 -0.79 -1.13; H -3.48 -0.50 -2.14; H -2.26 -1.42 -1.24; H -3.95 -1.40 -0.69; C -4.64 1.36 0.24; H -4.65 2.27 0.87; H -5.21 1.58 -0.67; H -5.17 0.57 0.80; Al -0.89 2.65 -0.74; C -2.83 2.56 -1.47; H -3.39 1.87 -2.13; H -3.54 3.27 -1.02; H -2.26 3.14 -2.23; C -0.86 3.72 0.90; H 0.02 3.50 1.52; H -0.81 4.80 0.67; H -1.75 3.57 1.53; C 0.47 2.99 -2.12; H 0.45 4.04 -2.48; H 0.34 2.34 -3.01; H 1.49 2.82 -1.74"}], "lowest_complexes_found": [{"what": "the reactants' complex", "enthalpy_over_the_free_reactants_at_298_K_kJ_mol": {"ωB97M-V": -83.3, "PW6B95-D3(BJ)": -82.3, "PBE0-D3(BJ)": -78.8, "r²SCAN-D4": -81.1, "range": "4.5 kJ/mol, 6% of their mean size", "signs": "agree"}, "entropy_at_298_K_J_mol_K": -193.5, "parting": ["Si–O 1.71 Å, order 0.87", "Al–C 1.98 Å, order 1.04"], "forming": ["Si–C 3.71 Å, order 0.00", "Al–O 2.01 Å, order 0.39"], "charge_on_the_first_reactants_atoms_e": 0.3}]}], "rates": {"°C": [100, 200, 300, 400], "log10_rate_constant_cm3_per_molecule_and_s": {"ωB97M-V": [-23.7, -22.1, -21.1, -20.3], "PW6B95-D3(BJ)": [-23.2, -21.7, -20.7, -20.0], "PBE0-D3(BJ)": [-23.4, -21.9, -20.9, -20.1], "r²SCAN-D4": [-23.2, -21.8, -20.8, -20.1], "range": [0.5, 0.4, 0.4, 0.3]}, "ωB97M-V_log10_chance_per_collision": [-14.2, -12.7, -11.7, -11.0], "ωB97M-V_limited_at_300_°C_by": "a saddle", "ωB97M-V_tunnelling_factor_at_the_highest_saddle": [1.0, 1.0, 1.0, 1.0]}, "run_times": ["search over shapes, conformers and spins, with the learned potential OrbMol-v2, 4 runs (13 to 18 atoms): 26 to 51 s each on 4 vCPUs (AMD EPYC).", "ωB97X-D3(BJ) relaxations and vibrations, and single points in four functionals, in PySCF, 3 runs (14 to 18 atoms): 233 to 464 s each on 8 vCPUs (AMD EPYC).", "ωB97X-D3(BJ) relaxations and vibrations, and single points in four functionals, in PySCF (13 atoms): 320 s on 4 vCPUs (AMD EPYC).", "search for a reaction's path, with the learned potential OrbMol-v2, 2 runs (31 atoms): 1,419 to 1,567 s each on 16 vCPUs (AMD EPYC).", "ωB97X-D3(BJ) saddle search and vibrations, and single points in four functionals, in PySCF (31 atoms): 3,102 s on 16 vCPUs (Intel Xeon).", "ωB97X-D3(BJ) relaxation of a complex, its vibrations, and single points in four functionals, in PySCF (31 atoms): 2,491 s on 16 vCPUs (AMD EPYC).", "CCSD(T) in a triple-zeta basis, and MP2 in that and a quadruple-zeta one, in PySCF, 2 runs (17 to 18 atoms): 1,135 to 2,697 s each on 16 vCPUs (AMD EPYC).", "CCSD(T) in a triple-zeta basis, and MP2 in that and a quadruple-zeta one, in PySCF, 2 runs (13 to 14 atoms): 398 to 922 s each on 8 vCPUs (AMD EPYC)."]}